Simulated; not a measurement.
{"material": "P-3m1 La₂O₂S(01-11) on Pmn2₁ Cu₂CdGeS₄(010)", "family": "junctions of semiconductors and insulators", "design": {"substrate": "Cu2CdGeS4", "film": "La2O2S", "fit": 1}, "method": "One abrupt interface between two stoichiometric slabs in vacuum, at 0 K, with the film strained to the substrate. Indices are on the axes of each space group's standard setting. Each crystal was relaxed beforehand in r²SCAN+rVV10 in VASP. The learned potential PET-MAD ranked its faces and endings, and with D3 chose the arrangement, and but for magnetic metals and some other magnets set the film's thinning and inner displacements and each slab's far face, which DFT holds as they are. r²SCAN+rVV10 in our DFT code (PAW, 480 eV, dipole correction) relaxed up to 6 Å on each side of the interface, and the same atoms of each slab alone, for up to three pairs of endings. The values are those of the pair with the highest work of separation less the cost of its two cuts, which is the potential's less what the bare slabs gain in DFT. Band edges are those of the unstrained bulk crystals in HSE06, plus any spin–orbit shift from r²SCAN in VASP, lined up by the atoms' potentials in each slab's middle, and followed to the interface along any field there.", "check_against_measurements": {"summary": "The valence offsets were compared with published measurements on 103 pairs, whatever face was measured, and the conduction offsets on 40, many of them derived from measured gaps. They were 0.91 and 0.93 eV off (root mean square). Half of the valence offsets were within 0.38 eV, but 19 missed by over 1 eV, and the worst by 3.9 eV. Sorted afterwards, those with a face that is said to be made neutral by a partly filled plane, or with a warning of a field, did no better than predicting no change, and those with a gap of over 6 eV were about 1.2 eV off. The work and the dipole are unchecked. About a fifth of the library was added after this comparison: most of its magnets, ordered alloys and semimetals, every crystal of over 24 atoms, and those with Pr, Nd or a noble gas.", "properties": {"valence offset": {"bar": "missed, with a mean error in a change of 0.92 eV, against a bar of 0.35 and 1.76 for predicting no change", "least_change_taken_as_resolved": "0.95 eV"}, "conduction offset": {"bar": "missed, with a mean error in a change of 0.70 eV, against a bar of 0.35 and 1.42 for predicting no change", "least_change_taken_as_resolved": "0.95 eV"}}}, "warnings": ["Nothing tests how far the two crystals would react in time, or whether this interface could be grown. Other faces, endings or oxygen contents can give very different values."], "substrate": {"formula": "Cu2CdGeS4", "space_group": "Pmn2_1", "lattice_lengths_A": [7.665, 6.509, 6.278], "face": "(010)", "cells_in_the_ending": 1, "outer_planes_before_relaxing": "Cu₂S₂, GeS at 1.0 Å, CdS at 1.2 Å", "on_the_relaxed_bare_face": "each element's outermost atom lies at a depth of 0.0 Å for S, 0.7 Å for Cu, 1.1 Å for Ge and 1.3 Å for Cd", "hse06_gap_eV": 1.7, "r2scan_rvv10_gap_without_spin_orbit_coupling_eV": 0.82, "spin_orbit_coupling_included": true, "bare_ionisation_energy_eV": 5.86, "bare_electron_affinity_eV": 4.16}, "film": {"formula": "La2O2S", "space_group": "P-3m1", "lattice_lengths_A": [4.042, 4.042, 6.931], "face": "(01-11)", "cells_in_the_ending": 1, "outer_planes_before_relaxing": "O, LaS at 0.8 Å, La at 1.1 Å, O at 1.8 Å", "on_the_relaxed_bare_face": "each element's outermost atom lies at a depth of 0.0 Å for O, 0.5 Å for La and 0.5 Å for S", "note": "The lattice lengths are the unstrained crystal's, and the bare levels the strained film's.", "hse06_gap_eV": 4.08, "r2scan_rvv10_gap_without_spin_orbit_coupling_eV": 3.34, "spin_orbit_coupling_included": true, "bare_ionisation_energy_eV": 5.62, "bare_electron_affinity_eV": 1.54}, "fit": "3 cells of La₂O₂S(01-11) on 2 of Cu₂CdGeS₄(010), with [1-101] along [101], in 96.2 Å² and 218 atoms; the film is strained by +3.5% and −1.3% in the plane and −0.8% along its normal", "values": {"valence_offset_eV": -0.59, "conduction_offset_eV": 1.8, "work_of_separation_J_per_m2": 0.47, "shortest_distance_across_A": 2.02, "interface_dipole_eV": -0.82, "alignment": "straddling (type I), with the lower conduction edge in Cu₂CdGeS₄ and the higher valence edge in Cu₂CdGeS₄"}, "standard_errors": {}, "definitions": {"valence_offset_eV": "The film's valence edge less the substrate's.", "conduction_offset_eV": "The film's conduction edge less the substrate's.", "work_of_separation_J_per_m2": "The energy to part the interface into two relaxed slabs, with the film still strained.", "shortest_distance_across_A": "The shortest distance between an atom of the substrate and one of the film.", "interface_dipole_eV": "How far joining raises the film's levels against the substrate's, from where a common vacuum level puts them."}, "search": ["the learned potential PET-MAD, with D3's dispersion, relaxed 32 placings, and has a work of separation of 0.56 J/m² for this one", "Cu₂CdGeS₄ ends, before relaxing and in one cell of its face, in Cu₂S₂, GeS at 1.0 Å, CdS at 1.2 Å", "La₂O₂S ends, before relaxing and in one cell of its face, in O, LaS at 0.8 Å, La at 1.1 Å, O at 1.8 Å"], "other_endings": [], "bonding": "shortest distance across 2.02 Å (O–Cu, the film's atom first); contacts within 1.17 times their covalent radii and 0.7 Å of both atoms' shortest: O–Cu 1.0 per nm² at 2.02 Å, S–Cu 1.0 per nm² at 2.27 Å, La–S 6.2 per nm² at 3.08–3.58 Å, La–Cu 1.0 per nm² at 3.66 Å", "structure": {"cell_A": [[6.278, 7.665, 0.0], [-6.278, 7.665, 0.0], [0.0, 0.0, 56.0]], "symbols": "S S Cu Cu S Ge Cd S S Cd Ge S Cu Cu S S S S Cu Cu S Ge Cd S S Cd Ge S Cu Cu S S S S Cu Cu S Ge Cd S S Cd Ge S Cu Cu S S S S Cu Cu S Ge Cd S S Cd Ge S Cu Cu S S S S Cu Cu S Ge Cd S S Cd Ge S Cu Cu S S S S Cu Cu S Ge Cd S S Cd Ge S Cu Cu S S S S Cu Cu S Ge Cd S S Cd Ge S Cu Cu S S S S Cu Cu S Ge Cd S S Cd Ge S Cu Cu S S O La S La O O La S La O O La S La O O La S La O O La S La O O La S La O O La S La O O La S La O O La S La O O La S La O O La S La O O La S La O O La S La O O La S La O O La S La O O La S La O O La S La O O La S La O", "substrate_atoms": 128, "positions_from_the_learned_potential_A": [[0.84, 1.77, 6.58], [0.84, 5.9, 6.58], [-3.37, 9.55, 7.32], [2.91, 5.77, 7.33], [-2.21, 7.66, 7.44], [-6.22, 7.66, 7.67], [0.11, 3.83, 7.84], [-2.47, 11.5, 7.93], [-5.65, 7.67, 9.86], [-3.1, 7.66, 9.87], [-3.1, 11.5, 10.09], [0.94, 3.83, 10.25], [0.03, 1.89, 11.0], [0.03, 5.79, 11.0], [-2.25, 9.73, 11.14], [4.03, 5.6, 11.14], [0.89, 1.77, 13.13], [0.89, 5.9, 13.13], [-3.12, 9.59, 13.27], [3.16, 5.74, 13.27], [-2.18, 7.66, 14.05], [-6.22, 7.66, 14.22], [0.05, 3.83, 14.36], [-2.49, 11.5, 14.38], [-5.63, 7.66, 16.39], [-3.09, 7.66, 16.41], [-3.08, 11.5, 16.55], [0.96, 3.83, 16.73], [0.02, 1.91, 17.51], [0.02, 5.76, 17.51], [-2.25, 9.73, 17.65], [4.03, 5.6, 17.65], [0.89, 1.77, 19.64], [0.89, 5.9, 19.64], [-3.12, 9.59, 19.78], [3.16, 5.74, 19.78], [-2.18, 7.66, 20.56], [-6.22, 7.66, 20.73], [0.05, 3.83, 20.87], [-2.49, 11.5, 20.89], [-5.63, 7.66, 22.9], [-3.09, 7.66, 22.92], [-3.08, 11.5, 23.06], [0.96, 3.83, 23.24], [0.02, 1.91, 24.02], [0.02, 5.76, 24.02], [-2.25, 9.73, 24.15], [4.03, 5.6, 24.15], [0.87, 1.79, 26.16], [0.9, 5.92, 26.14], [-3.15, 9.53, 26.24], [3.16, 5.71, 26.27], [-2.2, 7.63, 27.04], [0.04, 0.05, 27.28], [-0.05, 3.88, 27.3], [-2.48, 11.44, 27.28], [-5.67, 7.89, 29.49], [-3.17, 7.52, 29.38], [-3.1, 11.49, 29.4], [0.97, 4.11, 29.62], [-0.0, 2.4, 30.69], [0.22, 5.98, 30.82], [-2.4, 9.66, 30.52], [4.04, 5.51, 30.53], [0.84, 9.44, 6.58], [0.84, 13.56, 6.58], [2.91, 9.55, 7.32], [-3.37, 5.77, 7.33], [4.07, 7.66, 7.44], [0.05, 7.66, 7.67], [0.11, 11.5, 7.84], [-2.47, 3.83, 7.93], [0.63, 7.67, 9.86], [3.18, 7.66, 9.87], [-3.1, 3.83, 10.09], [0.94, 11.5, 10.25], [0.03, 9.55, 11.0], [0.03, 13.45, 11.0], [4.03, 9.73, 11.14], [-2.25, 5.6, 11.14], [0.89, 9.43, 13.13], [0.89, 13.56, 13.13], [3.16, 9.59, 13.27], [-3.12, 5.74, 13.27], [4.1, 7.66, 14.05], [0.06, 7.66, 14.22], [0.05, 11.5, 14.36], [-2.49, 3.83, 14.38], [0.65, 7.66, 16.39], [3.19, 7.66, 16.41], [-3.08, 3.83, 16.55], [0.96, 11.5, 16.73], [0.02, 9.57, 17.51], [0.02, 13.42, 17.51], [4.03, 9.73, 17.65], [-2.25, 5.6, 17.65], [0.89, 9.43, 19.64], [0.89, 13.56, 19.64], [3.16, 9.59, 19.78], [-3.12, 5.74, 19.78], [4.1, 7.66, 20.56], [0.06, 7.66, 20.73], [0.05, 11.5, 20.87], [-2.49, 3.83, 20.89], [0.65, 7.66, 22.9], [3.19, 7.66, 22.92], [-3.08, 3.83, 23.06], [0.96, 11.5, 23.24], [0.02, 9.57, 24.02], [0.02, 13.42, 24.02], [4.03, 9.73, 24.15], [-2.25, 5.6, 24.15], [0.85, 9.46, 26.17], [0.87, 13.58, 26.21], [3.11, 9.53, 26.23], [-3.13, 5.69, 26.28], [4.09, 7.65, 27.05], [0.03, 7.67, 27.23], [0.06, 11.51, 27.45], [-2.59, 3.75, 27.37], [0.66, 7.76, 29.4], [3.2, 7.61, 29.39], [-3.03, 3.76, 29.58], [0.97, 11.56, 29.94], [-0.24, 9.71, 30.02], [-0.11, 13.51, 29.98], [4.06, 9.65, 30.65], [-2.07, 5.54, 30.45], [-3.69, 9.99, 49.42], [-1.6, 8.94, 48.94], [-3.69, 6.61, 48.9], [2.59, 4.4, 48.52], [-1.59, 11.06, 47.8], [-1.59, 8.42, 46.61], [-3.69, 7.35, 45.91], [2.59, 5.12, 45.69], [-1.59, 10.54, 45.51], [-3.68, 9.49, 44.83], [-3.68, 6.86, 43.53], [2.6, 5.8, 42.79], [-1.59, 11.23, 42.63], [-3.68, 9.0, 42.46], [-1.59, 7.94, 41.73], [2.6, 5.31, 40.42], [-1.59, 11.91, 39.69], [-3.68, 9.67, 39.53], [-1.59, 7.44, 39.36], [4.69, 6.38, 38.63], [-1.61, 11.45, 37.33], [-3.7, 10.41, 36.62], [-1.59, 8.16, 36.45], [4.67, 5.92, 36.24], [2.54, 4.88, 35.52], [-3.74, 9.89, 34.36], [-1.62, 8.93, 33.61], [0.51, 6.64, 32.98], [2.59, 4.33, 33.17], [-1.58, 11.13, 33.13], [0.5, 9.99, 49.42], [2.59, 8.94, 48.94], [0.5, 6.61, 48.9], [0.5, 12.07, 48.52], [2.59, 11.06, 47.8], [2.59, 8.42, 46.61], [0.5, 7.35, 45.91], [0.5, 12.78, 45.69], [2.6, 10.54, 45.51], [0.5, 9.49, 44.83], [0.5, 6.86, 43.53], [0.5, 13.46, 42.79], [2.6, 11.23, 42.63], [0.5, 9.0, 42.46], [2.6, 7.94, 41.73], [0.5, 12.97, 40.42], [2.6, 11.91, 39.69], [0.5, 9.67, 39.53], [2.6, 7.44, 39.36], [-3.68, 6.38, 38.63], [2.61, 11.45, 37.34], [0.5, 10.39, 36.62], [2.58, 8.15, 36.45], [-3.67, 5.92, 36.24], [0.51, 12.53, 35.6], [0.51, 9.81, 34.35], [2.62, 8.93, 33.59], [4.69, 6.74, 33.42], [0.5, 12.09, 33.26], [2.57, 11.12, 33.02], [-1.59, 2.32, 49.42], [0.5, 1.28, 48.94], [4.69, 6.61, 48.9], [-1.59, 4.4, 48.52], [0.5, 3.39, 47.8], [0.5, 0.75, 46.61], [4.69, 7.35, 45.91], [-1.59, 5.12, 45.69], [0.5, 2.88, 45.51], [4.69, 9.49, 44.83], [4.69, 6.86, 43.53], [-1.59, 5.8, 42.79], [0.5, 3.57, 42.63], [4.69, 9.0, 42.46], [-5.78, 7.94, 41.73], [-1.59, 5.31, 40.42], [0.5, 4.24, 39.69], [-1.59, 2.01, 39.53], [-5.78, 7.44, 39.36], [0.5, 6.38, 38.63], [0.5, 3.81, 37.35], [-1.59, 2.74, 36.64], [-5.78, 8.16, 36.5], [0.5, 5.92, 36.25], [-1.55, 4.89, 35.56], [-1.57, 2.23, 34.38], [0.5, 1.13, 33.65], [-3.7, 6.72, 33.37], [-1.61, 4.33, 33.21], [0.49, 3.13, 32.56]], "relaxed_positions_A": [[0.84, 1.77, 6.58], [0.84, 5.9, 6.58], [-3.37, 9.55, 7.32], [2.91, 5.77, 7.33], [-2.21, 7.66, 7.44], [-6.22, 7.66, 7.67], [0.11, 3.83, 7.84], [-2.47, 11.5, 7.93], [-5.65, 7.67, 9.86], [-3.1, 7.66, 9.87], [-3.1, 11.5, 10.09], [0.94, 3.83, 10.25], [0.03, 1.89, 11.0], [0.03, 5.79, 11.0], [-2.25, 9.73, 11.14], [4.03, 5.6, 11.14], [0.89, 1.77, 13.13], [0.89, 5.9, 13.13], [-3.12, 9.59, 13.27], [3.16, 5.74, 13.27], [-2.18, 7.66, 14.05], [-6.22, 7.66, 14.22], [0.05, 3.83, 14.36], [-2.49, 11.5, 14.38], [-5.63, 7.66, 16.39], [-3.09, 7.66, 16.41], [-3.08, 11.5, 16.55], [0.96, 3.83, 16.73], [0.02, 1.91, 17.51], [0.02, 5.76, 17.51], [-2.25, 9.73, 17.65], [4.03, 5.6, 17.65], [0.89, 1.77, 19.64], [0.89, 5.9, 19.64], [-3.12, 9.59, 19.78], [3.16, 5.74, 19.78], [-2.18, 7.66, 20.56], [-6.22, 7.66, 20.73], [0.05, 3.83, 20.87], [-2.49, 11.5, 20.89], [-5.63, 7.66, 22.9], [-3.09, 7.66, 22.92], [-3.08, 11.5, 23.06], [0.96, 3.83, 23.24], [0.02, 1.91, 24.02], [0.02, 5.76, 24.02], [-2.25, 9.73, 24.15], [4.03, 5.6, 24.15], [0.87, 1.8, 26.16], [0.89, 5.91, 26.14], [-3.14, 9.52, 26.25], [3.15, 5.72, 26.28], [-2.2, 7.63, 27.05], [0.04, 0.06, 27.29], [-0.05, 3.87, 27.35], [-2.46, 11.45, 27.28], [-5.66, 7.89, 29.5], [-3.16, 7.51, 29.42], [-3.08, 11.46, 29.41], [1.0, 4.11, 29.63], [0.03, 2.38, 30.74], [0.22, 5.99, 30.85], [-2.35, 9.64, 30.51], [4.04, 5.49, 30.57], [0.84, 9.44, 6.58], [0.84, 13.56, 6.58], [2.91, 9.55, 7.32], [-3.37, 5.77, 7.33], [4.07, 7.66, 7.44], [0.05, 7.66, 7.67], [0.11, 11.5, 7.84], [-2.47, 3.83, 7.93], [0.63, 7.67, 9.86], [3.18, 7.66, 9.87], [-3.1, 3.83, 10.09], [0.94, 11.5, 10.25], [0.03, 9.55, 11.0], [0.03, 13.45, 11.0], [4.03, 9.73, 11.14], [-2.25, 5.6, 11.14], [0.89, 9.43, 13.13], [0.89, 13.56, 13.13], [3.16, 9.59, 13.27], [-3.12, 5.74, 13.27], [4.1, 7.66, 14.05], [0.06, 7.66, 14.22], [0.05, 11.5, 14.36], [-2.49, 3.83, 14.38], [0.65, 7.66, 16.39], [3.19, 7.66, 16.41], [-3.08, 3.83, 16.55], [0.96, 11.5, 16.73], [0.02, 9.57, 17.51], [0.02, 13.42, 17.51], [4.03, 9.73, 17.65], [-2.25, 5.6, 17.65], [0.89, 9.43, 19.64], [0.89, 13.56, 19.64], [3.16, 9.59, 19.78], [-3.12, 5.74, 19.78], [4.1, 7.66, 20.56], [0.06, 7.66, 20.73], [0.05, 11.5, 20.87], [-2.49, 3.83, 20.89], [0.65, 7.66, 22.9], [3.19, 7.66, 22.92], [-3.08, 3.83, 23.06], [0.96, 11.5, 23.24], [0.02, 9.57, 24.02], [0.02, 13.42, 24.02], [4.03, 9.73, 24.15], [-2.25, 5.6, 24.15], [0.86, 9.46, 26.15], [0.88, 13.59, 26.21], [3.12, 9.53, 26.25], [-3.13, 5.7, 26.29], [4.09, 7.64, 27.05], [0.04, 7.67, 27.23], [0.07, 11.52, 27.46], [-2.58, 3.75, 27.38], [0.67, 7.74, 29.39], [3.21, 7.59, 29.42], [-3.02, 3.74, 29.6], [0.98, 11.58, 29.93], [-0.2, 9.71, 29.97], [-0.11, 13.52, 30.02], [4.07, 9.62, 30.67], [-2.06, 5.52, 30.46], [-3.7, 10.06, 49.52], [-1.61, 9.01, 49.03], [-3.7, 6.68, 48.99], [2.58, 4.47, 48.62], [-1.6, 11.12, 47.9], [-1.6, 8.49, 46.71], [-3.7, 7.42, 46.01], [2.58, 5.18, 45.79], [-1.6, 10.61, 45.61], [-3.69, 9.56, 44.92], [-3.69, 6.93, 43.62], [2.58, 5.87, 42.89], [-1.6, 11.3, 42.72], [-3.69, 9.07, 42.56], [-1.6, 8.0, 41.82], [2.58, 5.37, 40.52], [-1.6, 11.97, 39.78], [-3.69, 9.74, 39.62], [-1.6, 7.51, 39.46], [4.68, 6.44, 38.72], [-1.62, 11.49, 37.41], [-3.7, 10.43, 36.7], [-1.6, 8.19, 36.52], [4.67, 5.95, 36.33], [2.53, 4.91, 35.58], [-3.74, 9.9, 34.41], [-1.62, 8.93, 33.68], [0.51, 6.66, 33.0], [2.6, 4.34, 33.25], [-1.59, 11.11, 33.12], [0.49, 10.06, 49.52], [2.58, 9.01, 49.03], [0.49, 6.68, 48.99], [0.49, 12.13, 48.62], [2.58, 11.12, 47.9], [2.58, 8.49, 46.71], [0.49, 7.42, 46.01], [0.49, 12.85, 45.79], [2.58, 10.61, 45.61], [0.49, 9.56, 44.92], [0.49, 6.93, 43.62], [0.49, 13.53, 42.89], [2.58, 11.3, 42.72], [0.49, 9.07, 42.56], [2.58, 8.0, 41.82], [0.49, 13.04, 40.52], [2.58, 11.97, 39.78], [0.49, 9.74, 39.62], [2.58, 7.51, 39.46], [-3.69, 6.44, 38.72], [2.6, 11.49, 37.41], [0.5, 10.41, 36.7], [2.58, 8.19, 36.51], [-3.68, 5.96, 36.33], [0.5, 12.56, 35.66], [0.51, 9.81, 34.41], [2.62, 8.93, 33.65], [4.69, 6.73, 33.44], [0.5, 12.08, 33.34], [2.57, 11.1, 33.02], [-1.6, 2.39, 49.52], [0.49, 1.35, 49.03], [4.67, 6.68, 48.99], [-1.6, 4.47, 48.62], [0.49, 3.46, 47.9], [0.49, 0.82, 46.71], [4.68, 7.42, 46.01], [-1.6, 5.18, 45.79], [0.49, 2.95, 45.61], [4.68, 9.56, 44.92], [4.68, 6.93, 43.62], [-1.6, 5.87, 42.89], [0.49, 3.64, 42.72], [4.68, 9.07, 42.56], [-5.79, 8.0, 41.82], [-1.6, 5.37, 40.52], [0.49, 4.31, 39.78], [-1.6, 2.08, 39.62], [-5.79, 7.51, 39.46], [0.49, 6.44, 38.72], [0.5, 3.85, 37.42], [-1.6, 2.77, 36.71], [-5.79, 8.19, 36.56], [0.49, 5.96, 36.34], [-1.56, 4.92, 35.61], [-1.57, 2.24, 34.42], [0.49, 1.14, 33.71], [-3.7, 6.72, 33.39], [-1.62, 4.33, 33.27], [0.49, 3.12, 32.56]], "largest_force_eV_per_A": 0.018}, "run_times": ["structure search with the learned potential PET-MAD and D3 (218 atoms): 297 s on 16 vCPUs (AMD EPYC).", "r²SCAN+rVV10 potentials and edges of a bulk crystal in our DFT code, 2 runs (5 to 16 atoms): 5 to 12 s each on 16 vCPUs (AMD EPYC).", "HSE06 band edges of a bulk crystal in our DFT code, 2 runs (5 to 16 atoms): 8 to 14 s each on 16 vCPUs (AMD EPYC).", "r²SCAN+rVV10 relaxation of a slab in our DFT code, 3 runs (90 to 218 atoms): 84 to 1,320 s each on 16 vCPUs (AMD EPYC).", "r²SCAN+rVV10 single point of a slab in our DFT code, 3 runs (90 to 218 atoms): 96 to 683 s each on 16 vCPUs (Intel Xeon)."]}